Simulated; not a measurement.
{"property": "cleavage with guests", "host": "Al", "host_structure": "fcc", "plane": "(1 1 1)", "guest": "Re on Al sites", "coverage": "3.63 per nm², which is 1 in 4 of the plane's own cells", "series": ["The cleavage of fcc Al on (1 1 1), with guests on Al sites, 1 in 4 cells", "The cleavage of fcc Al on (1 1 1), with Re on Al sites"], "definition": "The guests lie in an ordered sheet at the cut. The work of separation is the energy to part the crystal at a cut, per unit area, and so is the sum of the two new faces' energies. The rigid one moves the two sides apart with no atom relaxed, and the traction is its slope with the opening. The relaxed work's change for each guest is the guest's energy on the new face less that in the crystal, which is the segregation energy in Rice and Wang's theory of embrittlement. A negative one weakens the crystal. The number of guests is fixed, as in a fast fracture, and every cell is neutral. The relaxed work takes them from their lowest form in the crystal to their lowest on a face, and the rigid one parts the crystal as it has relaxed around them. The rigid values are those of one cut. The cut one layer further along, or one that leaves the guests on the other half, can be weaker. Other defects of the same atoms in the crystal, such as an interstitial guest beside a vacancy, weren't searched, and may be lower. The z axis is the plane's normal, so a slab's upper face is (1 1 1).", "method": "r²SCAN in VASP 6.6.1 (a patched build), on 28 sites that are 16.1 Å thick, in a cell of 5.64 × 5.64 Å at 60°, with about 12.5 Å of vacuum once they're apart. The learned potential PET-MAD ranked the plane's cuts, of which r²SCAN's lowest was taken, and searched the clean faces for a reconstruction in this cell. It then relaxed the guest from the faces' outermost Al sites, and from each sort of Al site in the crystal, in 22 relaxations. r²SCAN relaxed the lowest forms, and every value and structure here is DFT's. In the crystal the plane's lattice and the cell's lean were held, and its height relaxed on the coarser mesh, so the traction at no opening isn't quite zero. Moments were tried with the guest in the crystal and on a face. Proposed forms in which a layer peels off, or a whole dense plane of a clean face slides onto other sites, were left out, since in a metastable crystal they begin another phase. The slab's middle, with 4 of its atoms, was held as in the crystal. The rest was relaxed on 48 k-points, and the energy is on 121 k-points, with Methfessel–Paxton smearing of 0.4 eV and, where its faces differ, a dipole correction. A relaxation had that only if the slab has a gap and its two vacuum levels differ by over 1 eV. The closed cell has the same points in the plane, and its cut was opened by lengthening its third vector, with fewer points along that as it opens, which can move the curve's tail by up to 3% of the work. All values are from plane waves to 600 eV and the PAW datasets Al and Re_sv_GW (but Re_pv in PBEsol). Stresses were corrected for the basis's Pulay stress. The clean cells were run without spin. PBEsol, RPBE and r²SCAN+rVV10 repeated the key energies, and the traction at r²SCAN's peak, as single points on its structures, strained to their own lattices, but for r²SCAN+rVV10, which is on r²SCAN's. The other functionals had the starting moments of r²SCAN's magnetic states, and tried no others. Bader's charges are from critic2. Neighbours are listed out to 3.44 Å, or to 1.22 times the nearest one's distance if that is more, and gaps are those on the k-mesh. There is no spin–orbit coupling, zero-point motion or temperature.", "known_errors": "On the cases calculated so far, the main method missed its check against published measurements, most of them taken from abstracts or at second hand: against solutes' measured enthalpies of segregation to elements' surfaces, the sign was right in 63 of 69. The size was off by 85% (0.33 eV) at the median of 30, and typically 1.7 times the measured one, and the order was right in 87% of the pairs whose measurements differ by over 30%. In a few tests, a finer k-mesh, a thicker slab or single points in a second code, our DFT code, moved a guest's change in the relaxed work by about 0.01 eV, or under 1% of its cell's work. A harder search of 9 random cases moved none by over 0.01 eV. Those forms are included, but a face, or a guest on a site, may have a lower one too. The changes in the rigid work and the traction depend far more on the guest's form, and on how it lies to the cut: with N in AlN, two equally low forms give the first as 0.0 and −1.0 eV. ", "change_in_the_relaxed_work_eV_per_guest": {"r2SCAN": 0.63, "PBEsol": 0.71, "RPBE": 0.62, "r2SCAN+rVV10": 0.69}, "agreement_on_that_change": "The methods agree on the sign. They span 0.09 eV, or 14% of their mean size.", "change_in_the_relaxed_work_percent": {"r2SCAN": 19.5, "PBEsol": 20.8, "RPBE": 23.0, "r2SCAN+rVV10": 18.2}, "change_in_the_rigid_work_eV_per_guest": {"r2SCAN": 0.89, "PBEsol": 1.0, "RPBE": 0.88, "r2SCAN+rVV10": 0.95}, "change_in_the_peak_traction_percent": {"r2SCAN": 30.1, "PBEsol": 36.4, "RPBE": 35.6, "r2SCAN+rVV10": 30.1}, "agreement_on_the_traction's_change": "The methods agree on the sign. They span 6.3 percentage points, or 19% of their mean size.", "relaxed_work_of_separation_J_per_m2": {"with_guests": {"r2SCAN": 2.26, "PBEsol": 2.36, "RPBE": 1.862, "r2SCAN+rVV10": 2.61}, "clean": {"r2SCAN": 1.89, "PBEsol": 1.954, "RPBE": 1.514, "r2SCAN+rVV10": 2.2}}, "peak_traction_GPa": {"with_guests": {"r2SCAN": 17.7, "PBEsol": 16.6, "RPBE": 14.7, "r2SCAN+rVV10": 18.2}, "clean": {"r2SCAN": 13.6, "PBEsol": 12.1, "RPBE": 10.8, "r2SCAN+rVV10": 14.0}}, "cut": {"bonds_broken_in_the_cell": "12 Al–Al of 2.82 Å", "outermost_atoms": "4 Al on both faces", "gap_between_its_atomic_planes_ang": 2.3}, "perfect_crystal_r2SCAN": {"space_group": "Fm-3m (225)", "conventional_cell_to_which_the_indices_refer": {"a_ang": 3.988}, "atoms": [{"element": "Al", "neighbours_ang": "12 Al at 2.820", "bader_charge_e": 0.0}]}, "guest_in_the_crystal_r2SCAN": {"distance_from_the_cut's_middle_ang": 1.1, "neighbours_ang": "6 Al at 2.732, 6 Al at 2.820", "bader_charge_e": -4.1, "expansion_along_the_normal_on_the_coarser_mesh_ang": -0.18, "that_on_the_finer_mesh_estimated_from_its_remaining_stress_ang": -0.12, "starts_on_the_coarser_mesh": [{"start": "one of the search's", "ended": "as the one given"}], "structure": {"cell_ang": [[5.64, 0.0, 0.0], [2.82, 4.884, 0.0], [-2.82, -1.628, 15.938]], "atoms_ang": ["Al 1.410 0.814 1.162", "Al 2.828 1.633 3.378", "Al 4.230 2.442 5.668", "Al 5.637 3.254 7.977", "Al 7.050 4.070 10.255", "Al 8.471 4.891 12.597", "Al 2.831 3.250 1.065", "Al 4.230 4.062 3.378", "Al 5.637 4.886 5.684", "Al 7.050 5.703 7.977", "Al 8.468 6.508 10.283", "Al 9.870 7.314 12.597", "Al 11.280 8.141 14.800", "Al 4.230 0.827 1.065", "Al 5.632 1.633 3.378", "Al 7.050 2.438 5.684", "Al 8.464 3.254 7.977", "Al 9.870 4.079 10.283", "Al 11.269 4.891 12.597", "Al 12.690 5.699 14.800", "Al 5.629 3.250 1.065", "Al 7.050 4.070 3.406", "Al 8.464 4.886 5.684", "Al 9.870 5.699 7.994", "Al 11.273 6.508 10.283", "Al 12.690 7.327 12.499", "Al 14.100 8.141 14.800", "Re 9.870 5.699 14.800"]}}, "guest_on_a_face_r2SCAN": {"face": "upper", "height_over_the_host's_outermost_atom_ang": -0.28, "neighbours_ang": "3 Al at 2.584, 6 Al at 2.834", "bader_charge_e": -3.1, "work_function_eV": {"upper_face": 4.29, "lower_face": 4.06}, "starts_on_the_coarser_mesh": [{"start": "one of the search's", "ended": "as the one given"}], "structure": {"cell_ang": [[5.64, 0.0, 0.0], [2.82, 4.884, 0.0], [0.0, 0.0, 26.3]], "atoms_ang": ["Al 1.409 0.813 6.201", "Al 2.818 1.627 8.526", "Al 4.229 2.441 10.828", "Al 5.639 3.255 13.158", "Al 7.049 4.069 15.455", "Al 8.469 4.889 17.777", "Al 2.821 3.253 6.206", "Al 4.229 4.069 8.526", "Al 5.633 4.886 10.835", "Al 7.049 5.697 13.158", "Al 8.471 6.504 15.456", "Al 9.869 7.313 17.777", "Al 11.297 8.129 20.075", "Al 4.229 0.815 6.206", "Al 5.639 1.627 8.526", "Al 7.049 2.435 10.835", "Al 8.459 3.255 13.158", "Al 9.869 4.083 15.456", "Al 11.268 4.889 17.777", "Al 12.689 5.718 20.075", "Al 5.636 3.253 6.206", "Al 7.049 4.069 8.532", "Al 8.464 4.886 10.835", "Al 9.869 5.697 13.158", "Al 11.266 6.504 15.456", "Al 12.689 7.325 17.669", "Al 14.081 8.129 20.075", "Re 9.869 5.697 19.793"]}}, "clean_slab_r2SCAN": {"work_function_eV": 4.08, "largest_move_from_the_crystal's_sites_ang": 0.04}, "rigid_opening_with_guests_r2SCAN": {"columns": ["opening_ang", "energy_J_per_m2", "traction_GPa"], "rows": ["0 | 0.0 | -0.78", "0.25 | 0.197 | 14.0", "0.45 | 0.522 | 17.6", "0.51 | 0.628 | 17.7", "0.65 | 0.873 | 16.9", "0.9 | 1.257 | 13.5", "1.4 | 1.77 | 7.56", "2.2 | 2.164 | 3.03", "apart | 2.408 | –"]}, "rigid_opening_clean_r2SCAN": {"columns": ["opening_ang", "energy_J_per_m2", "traction_GPa"], "rows": ["0 | 0.0 | 0.33", "0.25 | 0.172 | 11.3", "0.45 | 0.427 | 13.6", "0.65 | 0.695 | 12.9", "0.9 | 0.986 | 10.3", "1.4 | 1.387 | 5.84", "2.2 | 1.692 | 2.41", "apart | 1.893 | –"]}, "run_times": ["r²SCAN relaxation of the crystal, in VASP (1 atoms): 97 s on 16 vCPUs (AMD EPYC).", "a search of cuts and their faces on the learned potential PET-MAD (7 atoms): 77 s on 16 vCPUs (AMD EPYC).", "r²SCAN relaxation of a slab, in VASP (7 atoms): 46 s on 16 vCPUs (AMD EPYC).", "r²SCAN relaxation of a slab, from a shake, in VASP (7 atoms): 198 s on 16 vCPUs (AMD EPYC).", "a search of faces in a wider cell on the learned potential PET-MAD (28 atoms): 206 s on 16 vCPUs (AMD EPYC).", "r²SCAN relaxation of a slab, in VASP, 2 runs (28 atoms): 111 to 239 s each on 32 vCPUs (AMD EPYC).", "r²SCAN relaxation of a slab, from a shake, in VASP (28 atoms): 769 s on 32 vCPUs (AMD EPYC).", "a search of a guest's sites on the learned potential PET-MAD (28 atoms): 64 s on 16 vCPUs (AMD EPYC).", "r²SCAN single point of the closed cell, in VASP, 3 runs (28 atoms): 97 to 351 s each on 32 vCPUs (AMD EPYC, Intel Xeon).", "r²SCAN single point of a slab, in VASP, 4 runs (28 atoms): 180 to 1,386 s each on 32 vCPUs (AMD EPYC).", "r²SCAN single point of a partly opened cut, in VASP, 13 runs (28 atoms): 197 to 509 s each on 32 vCPUs (AMD EPYC, Intel Xeon).", "PBEsol relaxation of the crystal, in VASP (1 atoms): 20 s on 16 vCPUs (AMD EPYC).", "PBEsol single point of the closed cell, in VASP, 2 runs (28 atoms): 148 to 165 s each on 32 vCPUs (AMD EPYC).", "PBEsol single point of a slab, in VASP, 4 runs (28 atoms): 73 to 113 s each on 32 vCPUs (AMD EPYC, Intel Xeon).", "PBEsol single point of a partly opened cut, in VASP, 2 runs (28 atoms): 100 to 175 s each on 32 vCPUs (AMD EPYC).", "RPBE relaxation of the crystal, in VASP (1 atoms): 23 s on 16 vCPUs (AMD EPYC).", "RPBE single point of the closed cell, in VASP, 2 runs (28 atoms): 101 to 240 s each on 32 vCPUs (AMD EPYC).", "RPBE single point of a slab, in VASP, 4 runs (28 atoms): 60 to 167 s each on 32 vCPUs (AMD EPYC).", "RPBE single point of a partly opened cut, in VASP, 2 runs (28 atoms): 137 to 164 s each on 32 vCPUs (AMD EPYC).", "r²SCAN+rVV10 single point of the closed cell, in VASP, 2 runs (28 atoms): 144 to 315 s each on 32 vCPUs (AMD EPYC, Intel Xeon).", "r²SCAN+rVV10 single point of a slab, in VASP, 4 runs (28 atoms): 183 to 364 s each on 32 vCPUs (AMD EPYC).", "r²SCAN+rVV10 single point of a partly opened cut, in VASP, 2 runs (28 atoms): 382 to 432 s each on 32 vCPUs (AMD EPYC).", "r²SCAN trial of moments, in VASP, 2 runs (28 atoms): 380 to 766 s each on 32 vCPUs (AMD EPYC, Intel Xeon).", "r²SCAN relaxation of the crystal with its guest, in VASP (28 atoms): 473 s on 32 vCPUs (Intel Xeon)."]}